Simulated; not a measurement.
{"formula": "Pd8P", "space_group": "I4/mmm", "property": "orbital make-up of the electronic states", "method": {"name": "r²SCAN, with Löwdin's projections of the states", "program": "our DFT code", "known_error": "In our tests on 61 crystals, our DFT code and VASP agreed within 0.05 eV on a centre and 1 point on a share nine times in ten, but another choice of orbitals often changes a share by 10 to 60% of itself, and typically moves a centre by 0.1 eV, or by 0.3 for an early metal's d and 0.7 for a metal's p."}, "notes": ["Our DFT code projects the states on free atoms' orbitals, made orthogonal by Löwdin's method, and our own script averages over energy, so counts and shares are approximate.", "A shell's centre is the mean energy of the middle 80% of its filled states, over all its element's atoms, and its marks are the means around their 10% and 90% points. Its count includes its share of the bonds, so a formally empty shell has one too.", "Energies are from the Fermi level, and states are counted down to −12 eV, or −17 for P 3p. A shell may have gaps between its marks, so its centre is a mean and needn't be a level. Weight in a distant band can pull a mark far out, and the centre too.", "Densities of states are of both spins, and are converged to about 5%, except beside narrow peaks and in dips. Those at the Fermi level are averaged over about 0.1 eV, so beside a steep edge they take in its tail.", "The rest of the states lies in shells that aren't named, such as most elements' outer s, or in no orbital, as between the atoms. Most metals' empty p shells aren't projected on, so their neighbours' counts and shares take in part of that weight."], "structure": {"cell": {"a": 8.086, "c": 4.028}, "sites": [["Pd", "8h", 0.3356, 0.3356, 0], ["Pd", "8i", 0.3255, 0, 0], ["P", "2a", 0, 0, 0]], "relaxed_in": "r²SCAN", "starting_structure": "a guess, made by putting other elements into a known structure and scaling its cell"}, "values": {"filled_shells": {"Pd 4d": {"electrons_per_atom": 9.3, "centre_eV": -2.66, "lower_mark_eV": -4.8, "upper_mark_eV": -0.6}, "P 3p": {"electrons_per_atom": 3.3, "centre_eV": -5.0, "lower_mark_eV": -6.3, "upper_mark_eV": -1.6}}, "states_at_the_fermi_level_per_eV_per_atom": 1.18, "mean_states_per_eV_per_atom_in_ranges_from_the_fermi_level": {"−1.5 to 0 eV": 1.63, "−0.3 to 0 eV": 1.26, "0 to 0.3 eV": 0.76, "0 to 1.5 eV": 0.44}, "shares_at_the_fermi_level_percent": {"Pd 4d": 90, "P 3p": 3, "the rest": 7}, "states_at_the_fermi_level_per_eV_per_atom_of_its_element": {"Pd 4d": 1.2, "P 3p": 0.3}}, "ground_state": {"method": "r²SCAN", "program": "our DFT code", "energy_above_hull_meV_per_atom": 179, "magnetic_order": "none"}, "notes_on_the_results": {"notes": ["Within 1.5 eV of the Fermi level the density of states, per eV and atom and averaged over about 0.1 eV, is highest (1.93) at −0.85 eV. Within 1.5 eV of the Fermi level it is lowest (0.24) at +1.15 eV."]}, "run_times": {"this_property": ["Our DFT code, r²SCAN single point with density of states (9 atoms, 10×10×10 k-mesh, 18×18×18 k-mesh for the density of states): 23 s on 16 vCPUs (AMD EPYC)."]}}